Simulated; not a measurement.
{"formula": "RbIF8", "space_group": "P4/nmm", "property": "band gap", "method": {"name": "HSE06, without phonons or spin–orbit coupling, but for the values that name the coupling", "program": "dft", "known_error": "In our tests on 150 semiconductors to which it gave 1 to 4 eV, HSE06 missed the measured gap by 0.3 eV on average, and was up to about 1 eV too narrow in ionic ones."}, "notes": ["The change that spin–orbit coupling makes to the gap is from HSE06 made self-consistent with it."], "values": {"band_gap_eV": 3.96, "gap_type": "indirect, but nearly direct", "valence_top_at": "Z", "conduction_bottom_at": "Γ", "least_direct_gap_eV": 3.99, "least_direct_gap_at": "Γ", "band_gap_with_spin_orbit_eV": 3.98, "least_direct_gap_with_spin_orbit_eV": 4.0}, "structure": {"origin_choice": 2, "cell": {"a": 7.538, "c": 5.058}, "sites": [["Rb", "2a", 0.75, 0.25, 0], ["I", "2c", 0.25, 0.25, 0.3869], ["F", "8i", 0.25, 0.0356, 0.5878], ["F", "8j", 0.099, 0.099, 0.1788]], "relaxed_in": "r²SCAN", "starting_structure": "a guess, made by putting other elements into another crystal's structure, and relaxing or resizing it with learned potentials"}, "ground_state": {"method": "r²SCAN", "program": "dft", "energy_above_hull_meV_per_atom": 0, "band_gap_eV": 2.46, "band_gap_with_spin_orbit_eV": 2.47, "magnetic_order": "none"}, "run_times": {"this_property": ["HSE06 single point with band energies, 2 runs (20 atoms): 18 s (16 k-points, bands at 1 k-point) and 32 s (45 k-points, bands at 5 k-points) on 16 vCPUs (Intel Xeon).", "HSE06+SOC single point with band energies (20 atoms, 16 k-points, bands at 1 k-point): 78 s on 32 vCPUs (Intel Xeon).", "Together these used 55 vCPU-minutes."]}}